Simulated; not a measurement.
{"material": "I4/mmm Sr₄P₂O(110) on R3m CsGeI₃(11-20)", "family": "junctions of semiconductors and insulators", "design": {"substrate": "CsGeI3", "film": "Sr4P2O", "fit": 1}, "method": "One abrupt interface between two stoichiometric slabs in vacuum, at 0 K, with the film strained to the substrate. Indices are on the axes of each space group's standard setting. Each crystal was relaxed beforehand in r²SCAN+rVV10 in VASP. The learned potential PET-MAD ranked its faces and endings, and with D3 chose the arrangement, and but for magnetic metals and some other magnets set the film's thinning and inner displacements and each slab's far face, which DFT holds as they are. r²SCAN+rVV10 in our DFT code (PAW, 480 eV, dipole correction) relaxed up to 6 Å on each side of the interface, and the same atoms of each slab alone, for up to three pairs of endings. The values are those of the pair with the highest work of separation less the cost of its two cuts, which is the potential's less what the bare slabs gain in DFT. Band edges are those of the unstrained bulk crystals in HSE06, plus any spin–orbit shift from r²SCAN in VASP, lined up by the atoms' potentials in each slab's middle, and followed to the interface along any field there.", "check_against_measurements": {"summary": "The valence offsets were compared with published measurements on 103 pairs, whatever face was measured, and the conduction offsets on 40, many of them derived from measured gaps. They were 0.91 and 0.93 eV off (root mean square). Half of the valence offsets were within 0.38 eV, but 19 missed by over 1 eV, and the worst by 3.9 eV. Sorted afterwards, those with a face that is said to be made neutral by a partly filled plane, or with a warning of a field, did no better than predicting no change, and those with a gap of over 6 eV were about 1.2 eV off. The work and the dipole are unchecked. About a fifth of the library was added after this comparison: most of its magnets, ordered alloys and semimetals, every crystal of over 24 atoms, and those with Pr, Nd or a noble gas.", "properties": {"valence offset": {"bar": "missed, with a mean error in a change of 0.92 eV, against a bar of 0.35 and 1.76 for predicting no change", "least_change_taken_as_resolved": "0.95 eV"}, "conduction offset": {"bar": "missed, with a mean error in a change of 0.70 eV, against a bar of 0.35 and 1.42 for predicting no change", "least_change_taken_as_resolved": "0.95 eV"}}}, "known_limit": "Our DFT code often warns that a k-mesh, which is shifted off Γ, lacks the crystal's symmetry. For 107 bulk crystals with that warning, the HSE06 gaps were within 0.1 eV of VASP's. Its effect on the slabs is untested.", "warnings": ["Nothing tests how far the two crystals would react in time, or whether this interface could be grown. Other faces, endings or oxygen contents can give very different values."], "caution": "Some of these results are doubtful; see the notes after them.", "substrate": {"formula": "CsGeI3", "space_group": "R3m", "lattice_lengths_A": [8.339, 8.339, 10.515], "face": "(11-20)", "cells_in_the_ending": 1, "outer_planes_before_relaxing": "I, CsGeI at 2.1 Å (the cut goes through a plane of I₂, and leaves it partly filled, with I)", "on_the_relaxed_bare_face": "each element's outermost atom lies at a depth of 0.0 Å for I, 1.6 Å for Ge and 2.1 Å for Cs", "hse06_gap_eV": 1.07, "r2scan_rvv10_gap_without_spin_orbit_coupling_eV": 0.84, "spin_orbit_coupling_included": true, "bare_ionisation_energy_eV": 5.19, "bare_electron_affinity_eV": 4.12}, "film": {"formula": "Sr4P2O", "space_group": "I4/mmm", "lattice_lengths_A": [4.796, 4.796, 15.947], "face": "(110)", "cells_in_the_ending": 1, "outer_planes_before_relaxing": "Sr, Sr₂P₂O at 1.7 Å (the cut goes through a plane of Sr₂, and leaves it partly filled, with Sr)", "on_the_relaxed_bare_face": "each element's outermost atom lies at a depth of 0.0 Å for Sr, 1.3 Å for O and 1.6 Å for P", "note": "The lattice lengths are the unstrained crystal's, and the bare levels the strained film's.", "hse06_gap_eV": 1.91, "r2scan_rvv10_gap_without_spin_orbit_coupling_eV": 1.52, "spin_orbit_coupling_included": true, "bare_ionisation_energy_eV": 2.26, "bare_electron_affinity_eV": 0.35}, "fit": "3 cells of Sr₄P₂O(110) on 3 of CsGeI₃(11-20), with [1-1-1] along [1-102], in 151.9 Å² and 237 atoms; the film is strained by −1.8% and −4.7% in the plane and +2.4% along its normal", "values": {"valence_offset_eV": 0.85, "conduction_offset_eV": 1.69, "work_of_separation_J_per_m2": 0.31, "shortest_distance_across_A": 3.39, "interface_dipole_eV": -2.08, "alignment": "staggered (type II), with the lower conduction edge in CsGeI₃ and the higher valence edge in Sr₄P₂O"}, "standard_errors": {"valence_offset_eV": 0.2, "conduction_offset_eV": 0.2, "interface_dipole_eV": 0.2}, "definitions": {"valence_offset_eV": "The film's valence edge less the substrate's.", "conduction_offset_eV": "The film's conduction edge less the substrate's.", "work_of_separation_J_per_m2": "The energy to part the interface into two relaxed slabs, with the film still strained.", "shortest_distance_across_A": "The shortest distance between an atom of the substrate and one of the film.", "interface_dipole_eV": "How far joining raises the film's levels against the substrate's, from where a common vacuum level puts them.", "standard_errors": "Rough allowances for tied endings, a field in a slab, charge in r²SCAN's bands or a semimetal's gap on the k-mesh. They aren't statistical, and leave out the method's own error."}, "search": ["the learned potential PET-MAD, with D3's dispersion, relaxed 32 placings, and has a work of separation of 0.50 J/m² for this one", "CsGeI₃ ends, before relaxing and in one cell of its face, in I, CsGeI at 2.1 Å (the cut goes through a plane of I₂, and leaves it partly filled, with I)", "Sr₄P₂O ends, before relaxing and in one cell of its face, in Sr, Sr₂P₂O at 1.7 Å (the cut goes through a plane of Sr₂, and leaves it partly filled, with Sr)"], "other_endings": [], "bonding": "shortest distance across 3.39 Å (Sr–I, the film's atom first); contacts within 1.17 times their covalent radii and 0.7 Å of both atoms' shortest: Sr–I 5.3 per nm² at 3.39–3.86 Å", "structure": {"cell_A": [[0.233, 8.501, 0.0], [-17.866, 0.0, 0.0], [0.0, 0.0, 64.0]], "symbols": "I Cs Ge I I I Cs Ge I I I Cs Ge I I I Cs Ge I I I Cs Ge I I I Cs Ge I I I Cs Ge I I I Cs Ge I I I Cs Ge I I I Cs Ge I I I Cs Ge I I I Cs Ge I I I Cs Ge I I I Cs Ge I I I Cs Ge I I I Cs Ge I I I Cs Ge I I I Cs Ge I I Sr Sr Sr P P O Sr Sr Sr Sr P P O Sr Sr Sr Sr P P O Sr Sr Sr Sr P P O Sr Sr Sr Sr P P O Sr Sr Sr Sr P P O Sr Sr Sr Sr P P O Sr Sr Sr Sr P P O Sr Sr Sr Sr P P O Sr Sr Sr Sr P P O Sr Sr Sr Sr P P O Sr Sr Sr Sr P P O Sr Sr Sr Sr P P O Sr Sr Sr Sr P P O Sr Sr Sr Sr P P O Sr Sr Sr Sr P P O Sr Sr Sr Sr P P O Sr Sr Sr Sr P P O Sr Sr Sr Sr P P O Sr Sr Sr Sr P P O Sr Sr Sr Sr P P O Sr", "substrate_atoms": 90, "positions_from_the_learned_potential_A": [[-8.74, 2.8, 7.03], [-5.79, 4.22, 9.19], [-8.73, 0.59, 8.62], [-6.01, 0.03, 8.71], [-8.87, 1.97, 11.0], [-8.77, 6.31, 10.94], [-5.72, 8.5, 13.04], [-8.63, 4.5, 13.04], [-5.89, 4.21, 13.04], [-8.78, 6.32, 15.11], [-8.9, 2.07, 15.15], [-5.84, 4.25, 17.21], [-8.75, 0.25, 17.21], [-5.78, 8.47, 17.21], [-8.9, 2.07, 19.28], [-8.78, 6.32, 19.32], [-5.72, 8.5, 21.38], [-8.63, 4.5, 21.38], [-5.89, 4.21, 21.38], [-8.78, 6.32, 23.45], [-8.9, 2.07, 23.49], [-5.84, 4.25, 25.55], [-8.75, 0.25, 25.55], [-5.78, 8.47, 25.55], [-8.88, 2.04, 27.88], [-8.79, 6.08, 27.67], [-5.69, 8.45, 29.21], [-8.66, 4.64, 29.98], [-5.88, 4.4, 30.21], [-8.7, 7.03, 31.57], [-2.78, 2.8, 7.03], [-17.7, 4.22, 9.19], [-2.77, 0.59, 8.62], [-0.06, 0.03, 8.71], [-2.92, 1.97, 11.0], [-2.81, 6.31, 10.94], [0.23, 8.5, 13.04], [-2.68, 4.5, 13.04], [0.06, 4.21, 13.04], [-2.83, 6.32, 15.11], [-2.95, 2.07, 15.15], [0.11, 4.25, 17.21], [-2.8, 0.25, 17.21], [0.18, 8.47, 17.21], [-2.95, 2.07, 19.28], [-2.83, 6.32, 19.32], [0.23, 8.5, 21.38], [-2.68, 4.5, 21.38], [0.06, 4.21, 21.38], [-2.83, 6.32, 23.45], [-2.95, 2.07, 23.49], [0.11, 4.25, 25.55], [-2.8, 0.25, 25.55], [0.18, 8.47, 25.55], [-2.96, 2.05, 27.86], [-2.85, 6.12, 27.58], [-17.55, 8.45, 29.34], [-2.81, 4.59, 29.8], [0.02, 4.13, 29.91], [-2.65, 6.97, 31.52], [-14.69, 2.8, 7.03], [-11.75, 4.22, 9.19], [-14.68, 0.59, 8.62], [-11.97, 0.03, 8.71], [-14.83, 1.97, 11.0], [-14.72, 6.31, 10.94], [-11.68, 8.5, 13.04], [-14.59, 4.5, 13.04], [-11.85, 4.21, 13.04], [-14.74, 6.32, 15.11], [-14.86, 2.07, 15.15], [-11.8, 4.25, 17.21], [-14.71, 0.25, 17.21], [-11.73, 8.47, 17.21], [-14.86, 2.07, 19.28], [-14.74, 6.32, 19.32], [-11.68, 8.5, 21.38], [-14.59, 4.5, 21.38], [-11.85, 4.21, 21.38], [-14.74, 6.32, 23.45], [-14.86, 2.07, 23.49], [-11.8, 4.25, 25.55], [-14.71, 0.25, 25.55], [-11.73, 8.47, 25.55], [-14.71, 2.21, 27.75], [-14.55, 6.15, 28.18], [-11.61, 8.35, 29.24], [-14.65, 4.04, 30.01], [-11.93, 4.13, 30.88], [-14.73, 0.8, 31.52], [-11.84, 1.55, 56.97], [-6.9, 2.08, 55.38], [-8.82, 5.8, 55.35], [-5.73, 4.77, 55.33], [-9.98, 3.1, 55.32], [-7.51, 8.06, 55.68], [-9.44, 0.39, 54.04], [-12.4, 1.83, 53.68], [-9.68, 3.5, 52.09], [-5.8, 4.27, 52.09], [-8.58, 6.25, 52.07], [-7.03, 1.57, 52.08], [-10.8, 1.04, 52.13], [-12.28, 1.77, 50.39], [-9.34, 0.35, 50.39], [-6.76, 2.11, 48.65], [-8.75, 5.67, 48.65], [-5.6, 4.83, 48.65], [-9.92, 2.95, 48.65], [-7.64, 8.14, 48.65], [-9.34, 0.35, 46.91], [-12.28, 1.76, 46.91], [-9.7, 3.53, 45.18], [-5.82, 4.25, 45.18], [-8.54, 6.25, 45.18], [-6.98, 1.54, 45.18], [-10.81, 1.06, 45.18], [-12.28, 1.77, 43.44], [-9.34, 0.35, 43.44], [-6.76, 2.11, 41.7], [-8.75, 5.67, 41.7], [-5.6, 4.83, 41.7], [-9.92, 2.95, 41.7], [-7.64, 8.14, 41.7], [-9.34, 0.35, 39.97], [-12.28, 1.76, 39.97], [-9.67, 3.51, 38.17], [-5.8, 4.26, 38.24], [-8.57, 6.25, 38.37], [-7.02, 1.56, 38.34], [-10.79, 1.07, 38.23], [-12.4, 1.87, 36.65], [-9.46, 0.39, 36.27], [-6.9, 2.03, 34.88], [-8.87, 5.82, 34.82], [-5.74, 4.75, 35.14], [-9.97, 3.09, 35.01], [-7.48, 8.07, 34.73], [-11.91, 1.55, 33.29], [-17.71, 4.38, 56.97], [-12.78, 4.91, 55.38], [-14.93, 0.13, 55.35], [-11.61, 7.61, 55.33], [-15.86, 5.93, 55.32], [-13.62, 2.39, 55.68], [-15.32, 3.23, 54.04], [-0.41, 4.66, 53.68], [-15.56, 6.34, 52.09], [-11.67, 7.1, 52.09], [-14.69, 0.58, 52.07], [-12.91, 4.4, 52.08], [-16.68, 3.88, 52.13], [-0.29, 4.6, 50.39], [-15.22, 3.18, 50.39], [-12.64, 4.95, 48.65], [-14.86, 0.0, 48.65], [-11.47, 7.66, 48.65], [-15.8, 5.79, 48.65], [-13.75, 2.47, 48.65], [-15.22, 3.18, 46.91], [-0.29, 4.6, 46.91], [-15.58, 6.36, 45.18], [-11.69, 7.09, 45.18], [-14.65, 0.58, 45.18], [-12.86, 4.37, 45.18], [-16.69, 3.89, 45.18], [-0.29, 4.6, 43.44], [-15.22, 3.18, 43.44], [-12.64, 4.95, 41.7], [-14.86, 0.0, 41.7], [-11.47, 7.66, 41.7], [-15.8, 5.79, 41.7], [-13.75, 2.47, 41.7], [-15.22, 3.18, 39.97], [-0.29, 4.6, 39.97], [-15.52, 6.35, 38.18], [-11.68, 7.09, 38.16], [-14.68, 0.6, 38.34], [-12.9, 4.41, 38.39], [-16.67, 3.9, 38.24], [-0.38, 4.72, 36.66], [-15.3, 3.24, 36.3], [-12.83, 4.92, 34.56], [-14.98, 0.17, 34.77], [-11.65, 7.61, 35.07], [-15.87, 5.93, 35.0], [-13.6, 2.5, 34.7], [-17.72, 4.34, 33.31], [-5.72, 7.22, 56.97], [-0.79, 7.74, 55.38], [-2.94, 2.97, 55.35], [-17.72, 1.94, 55.33], [-4.11, 0.26, 55.32], [-1.63, 5.22, 55.68], [-3.33, 6.06, 54.04], [-6.29, 7.49, 53.68], [-3.81, 0.67, 52.09], [-17.78, 1.43, 52.09], [-2.7, 3.42, 52.07], [-0.92, 7.24, 52.08], [-4.69, 6.71, 52.13], [-6.17, 7.43, 50.39], [-3.23, 6.02, 50.39], [-0.65, 7.78, 48.65], [-2.88, 2.84, 48.65], [-17.58, 2.0, 48.65], [-4.04, 0.12, 48.65], [-1.76, 5.31, 48.65], [-3.23, 6.02, 46.91], [-6.17, 7.43, 46.91], [-3.82, 0.69, 45.18], [-17.8, 1.42, 45.18], [-2.66, 3.41, 45.18], [-0.87, 7.2, 45.18], [-4.7, 6.73, 45.18], [-6.17, 7.43, 43.44], [-3.23, 6.02, 43.44], [-0.65, 7.78, 41.7], [-2.88, 2.84, 41.7], [-17.58, 2.0, 41.7], [-4.04, 0.12, 41.7], [-1.76, 5.31, 41.7], [-3.23, 6.02, 39.97], [-6.17, 7.43, 39.97], [-3.8, 0.67, 38.22], [-17.77, 1.42, 38.17], [-2.69, 3.42, 38.34], [-0.91, 7.24, 38.36], [-4.68, 6.72, 38.26], [-6.31, 7.47, 36.68], [-3.31, 6.07, 36.33], [-0.89, 7.74, 34.68], [-2.94, 2.97, 35.01], [-17.76, 1.94, 35.07], [-4.13, 0.26, 35.09], [-1.65, 5.2, 34.71], [-5.68, 7.07, 33.35]], "relaxed_positions_A": [[-8.74, 2.8, 7.03], [-5.79, 4.22, 9.19], [-8.73, 0.59, 8.62], [-6.01, 0.03, 8.71], [-8.87, 1.97, 11.0], [-8.77, 6.31, 10.94], [-5.72, 8.5, 13.04], [-8.63, 4.5, 13.04], [-5.89, 4.21, 13.04], [-8.78, 6.32, 15.11], [-8.9, 2.07, 15.15], [-5.84, 4.25, 17.21], [-8.75, 0.25, 17.21], [-5.78, 8.47, 17.21], [-8.9, 2.07, 19.28], [-8.78, 6.32, 19.32], [-5.72, 8.5, 21.38], [-8.63, 4.5, 21.38], [-5.89, 4.21, 21.38], [-8.78, 6.32, 23.45], [-8.9, 2.07, 23.49], [-5.84, 4.25, 25.55], [-8.75, 0.25, 25.55], [-5.78, 8.47, 25.55], [-8.91, 2.02, 27.78], [-8.81, 6.1, 27.66], [-5.68, 8.51, 29.26], [-8.69, 4.73, 30.03], [-5.92, 4.41, 30.15], [-8.72, 7.05, 31.57], [-2.78, 2.8, 7.03], [-17.7, 4.22, 9.19], [-2.77, 0.59, 8.62], [-0.06, 0.03, 8.71], [-2.92, 1.97, 11.0], [-2.81, 6.31, 10.94], [0.23, 8.5, 13.04], [-2.68, 4.5, 13.04], [0.06, 4.21, 13.04], [-2.83, 6.32, 15.11], [-2.95, 2.07, 15.15], [0.11, 4.25, 17.21], [-2.8, 0.25, 17.21], [0.18, 8.47, 17.21], [-2.95, 2.07, 19.28], [-2.83, 6.32, 19.32], [0.23, 8.5, 21.38], [-2.68, 4.5, 21.38], [0.06, 4.21, 21.38], [-2.83, 6.32, 23.45], [-2.95, 2.07, 23.49], [0.11, 4.25, 25.55], [-2.8, 0.25, 25.55], [0.18, 8.47, 25.55], [-2.93, 2.05, 27.74], [-2.88, 6.16, 27.57], [-17.49, 8.49, 29.41], [-2.78, 4.75, 29.88], [0.01, 4.26, 29.88], [-2.69, 7.02, 31.54], [-14.69, 2.8, 7.03], [-11.75, 4.22, 9.19], [-14.68, 0.59, 8.62], [-11.97, 0.03, 8.71], [-14.83, 1.97, 11.0], [-14.72, 6.31, 10.94], [-11.68, 8.5, 13.04], [-14.59, 4.5, 13.04], [-11.85, 4.21, 13.04], [-14.74, 6.32, 15.11], [-14.86, 2.07, 15.15], [-11.8, 4.25, 17.21], [-14.71, 0.25, 17.21], [-11.73, 8.47, 17.21], [-14.86, 2.07, 19.28], [-14.74, 6.32, 19.32], [-11.68, 8.5, 21.38], [-14.59, 4.5, 21.38], [-11.85, 4.21, 21.38], [-14.74, 6.32, 23.45], [-14.86, 2.07, 23.49], [-11.8, 4.25, 25.55], [-14.71, 0.25, 25.55], [-11.73, 8.47, 25.55], [-14.64, 2.23, 27.69], [-14.57, 6.17, 28.07], [-11.69, 8.31, 29.3], [-14.63, 4.07, 29.98], [-11.95, 4.22, 30.85], [-14.75, 0.96, 31.5], [-11.83, 1.56, 56.96], [-6.9, 2.09, 55.37], [-8.81, 5.81, 55.35], [-5.72, 4.78, 55.32], [-9.98, 3.11, 55.31], [-7.5, 8.07, 55.67], [-9.43, 0.4, 54.03], [-12.39, 1.84, 53.67], [-9.68, 3.51, 52.09], [-5.79, 4.28, 52.09], [-8.57, 6.26, 52.07], [-7.02, 1.58, 52.08], [-10.79, 1.06, 52.12], [-12.27, 1.78, 50.38], [-9.34, 0.36, 50.38], [-6.75, 2.12, 48.65], [-8.75, 5.68, 48.65], [-5.59, 4.84, 48.65], [-9.91, 2.96, 48.65], [-7.63, 8.15, 48.65], [-9.34, 0.36, 46.91], [-12.28, 1.78, 46.91], [-9.69, 3.54, 45.17], [-5.81, 4.26, 45.17], [-8.53, 6.26, 45.17], [-6.97, 1.55, 45.17], [-10.8, 1.07, 45.17], [-12.27, 1.78, 43.44], [-9.34, 0.36, 43.44], [-6.75, 2.12, 41.7], [-8.75, 5.68, 41.7], [-5.59, 4.84, 41.7], [-9.91, 2.96, 41.7], [-7.63, 8.15, 41.7], [-9.34, 0.36, 39.96], [-12.28, 1.78, 39.96], [-9.68, 3.51, 38.2], [-5.8, 4.26, 38.24], [-8.57, 6.27, 38.31], [-7.02, 1.55, 38.28], [-10.78, 1.08, 38.21], [-12.38, 1.86, 36.63], [-9.44, 0.4, 36.27], [-6.88, 2.04, 34.9], [-8.85, 5.82, 34.9], [-5.74, 4.76, 35.12], [-9.98, 3.1, 35.01], [-7.48, 8.07, 34.69], [-11.92, 1.61, 33.27], [-17.71, 4.4, 56.96], [-12.77, 4.92, 55.37], [-14.92, 0.14, 55.35], [-11.6, 7.62, 55.32], [-15.85, 5.94, 55.31], [-13.61, 2.4, 55.67], [-15.31, 3.24, 54.03], [-0.4, 4.67, 53.67], [-15.55, 6.35, 52.09], [-11.67, 7.11, 52.09], [-14.68, 0.59, 52.07], [-12.9, 4.41, 52.08], [-16.67, 3.89, 52.12], [-0.29, 4.61, 50.38], [-15.21, 3.19, 50.38], [-12.63, 4.96, 48.65], [-14.86, 0.01, 48.65], [-11.47, 7.67, 48.65], [-15.79, 5.8, 48.65], [-13.74, 2.49, 48.65], [-15.21, 3.19, 46.91], [-0.29, 4.61, 46.91], [-15.57, 6.37, 45.17], [-11.69, 7.1, 45.17], [-14.64, 0.59, 45.17], [-12.85, 4.38, 45.17], [-16.68, 3.9, 45.17], [-0.29, 4.61, 43.44], [-15.21, 3.19, 43.44], [-12.63, 4.96, 41.7], [-14.86, 0.01, 41.7], [-11.47, 7.67, 41.7], [-15.79, 5.8, 41.7], [-13.74, 2.49, 41.7], [-15.21, 3.19, 39.96], [-0.29, 4.61, 39.96], [-15.54, 6.36, 38.2], [-11.69, 7.11, 38.17], [-14.67, 0.62, 38.3], [-12.9, 4.4, 38.31], [-16.66, 3.91, 38.22], [-0.38, 4.68, 36.64], [-15.29, 3.25, 36.31], [-12.83, 4.95, 34.66], [-14.97, 0.19, 34.79], [-11.64, 7.65, 35.04], [-15.89, 5.96, 35.02], [-13.59, 2.51, 34.69], [-17.7, 4.35, 33.3], [-5.72, 7.23, 56.96], [-0.79, 7.75, 55.37], [-2.94, 2.98, 55.35], [-17.71, 1.95, 55.32], [-4.1, 0.27, 55.31], [-1.62, 5.23, 55.67], [-3.32, 6.07, 54.03], [-6.28, 7.51, 53.67], [-3.8, 0.68, 52.09], [-17.78, 1.44, 52.09], [-2.69, 3.43, 52.07], [-0.91, 7.25, 52.08], [-4.68, 6.72, 52.12], [-6.16, 7.44, 50.38], [-3.23, 6.03, 50.38], [-0.64, 7.79, 48.65], [-2.87, 2.85, 48.65], [-17.58, 2.01, 48.65], [-4.04, 0.13, 48.65], [-1.76, 5.32, 48.65], [-3.22, 6.03, 46.91], [-6.16, 7.44, 46.91], [-3.81, 0.71, 45.17], [-17.8, 1.43, 45.17], [-2.65, 3.42, 45.17], [-0.86, 7.21, 45.17], [-4.69, 6.74, 45.17], [-6.16, 7.44, 43.44], [-3.23, 6.03, 43.44], [-0.64, 7.79, 41.7], [-2.87, 2.85, 41.7], [-17.58, 2.01, 41.7], [-4.04, 0.13, 41.7], [-1.76, 5.32, 41.7], [-3.22, 6.03, 39.96], [-6.16, 7.44, 39.96], [-3.8, 0.67, 38.23], [-17.78, 1.44, 38.2], [-2.68, 3.44, 38.3], [-0.91, 7.23, 38.28], [-4.67, 6.74, 38.23], [-6.29, 7.47, 36.66], [-3.31, 6.06, 36.32], [-0.81, 7.73, 34.83], [-2.93, 2.97, 34.99], [-17.74, 1.95, 35.07], [-4.13, 0.26, 35.04], [-1.63, 5.2, 34.68], [-5.71, 7.08, 33.34]], "largest_force_eV_per_A": 0.027}, "notes_on_the_results": {"warnings": ["CsGeI₃'s bare levels, and so the dipole, are those of its partly filled plane, and may be far from a real surface's. So may the line-up, where the crystals hardly bond.", "Sr₄P₂O's bare levels, and so the dipole, are those of its partly filled plane, and may be far from a real surface's. So may the line-up, where the crystals hardly bond.", "In r²SCAN's narrower gaps the two crystals' bands overlap, so charge that passes between them may make the offsets too small.", "The joined cell has rearranged, moving an atom of I in CsGeI₃ by 3.2 Å, and another search could end elsewhere."]}, "run_times": ["structure search with the learned potential PET-MAD and D3 (237 atoms): 378 s on 16 vCPUs (AMD EPYC).", "r²SCAN+rVV10 potentials and edges of a bulk crystal in our DFT code, 2 runs (5 to 7 atoms): 6 to 18 s each on 16 vCPUs (AMD EPYC).", "HSE06 band edges of a bulk crystal in our DFT code, 2 runs (5 to 7 atoms): 9 to 12 s each on 16 vCPUs (AMD EPYC).", "r²SCAN+rVV10 relaxation of a slab in our DFT code (237 atoms): 1,104 s on 60 vCPUs (Intel Xeon).", "r²SCAN+rVV10 single point of a slab in our DFT code (237 atoms): 759 s on 60 vCPUs (Intel Xeon).", "r²SCAN+rVV10 relaxation of a slab in our DFT code, 2 runs (90 to 147 atoms): 162 to 251 s each on 16 vCPUs (AMD EPYC, Intel Xeon).", "r²SCAN+rVV10 single point of a slab in our DFT code, 2 runs (90 to 147 atoms): 202 to 277 s each on 16 vCPUs (Intel Xeon).", "r²SCAN+rVV10 relaxation of a slab in our DFT code, with no result as it stopped with an error, 2 runs: 955 to 974 s each on 16 vCPUs (Intel Xeon)."]}